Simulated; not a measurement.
{"formula": "Sr2Ge2S5", "space_group": "P2_1/c", "property": "band gap", "method": {"name": "HSE06, without phonons or spin–orbit coupling, but for the values that name the coupling", "program": "dft", "known_error": "In our tests on 150 semiconductors to which it gave 1 to 4 eV, HSE06 missed the measured gap by 0.3 eV on average, and was up to about 1 eV too narrow in ionic ones."}, "notes": ["Coordinates of k are in the reciprocal axes of the conventional cell."], "structure": {"cell": {"a": 8.154, "b": 11.908, "c": 11.674, "beta": 130.03}, "sites": [["Sr", "4e", 0.0016, 0.1642, 0.4575], ["Sr", "4e", 0.4781, 0.6974, 0.5269], ["Ge", "4e", 0.1528, 0.0521, 0.16], ["Ge", "4e", 0.4812, 0.018, 0.6884], ["S", "4e", 0.0541, 0.2018, 0.2112], ["S", "4e", 0.0903, 0.0882, 0.9401], ["S", "4e", 0.2554, 0.5557, 0.9655], ["S", "4e", 0.3328, 0.512, 0.2916], ["S", "4e", 0.4907, 0.7054, 0.7985]], "relaxed_in": "r²SCAN", "starting_structure": "a guess, made by putting other elements into another crystal's structure, and relaxing or resizing it with learned potentials"}, "values": {"band_gap_eV": 3.12, "gap_type": "indirect, but nearly direct", "valence_top_at": "Γ", "conduction_bottom_at": "zone-boundary point k = (0.5, 0, 0)", "least_direct_gap_eV": 3.14, "least_direct_gap_at": "zone-boundary point k = (0.5, 0, 0)", "band_gap_with_spin_orbit_eV": 3.12}, "ground_state": {"method": "r²SCAN", "program": "dft", "energy_above_hull_meV_per_atom": 0, "band_gap_eV": 2.48, "magnetic_order": "none"}, "notes_on_the_results": {"notes": ["Spin–orbit coupling doesn't change the gap in r²SCAN on this structure, and so is taken not to change HSE06's."]}, "run_times": {"this_property": ["HSE06 single point with band energies (36 atoms, 8 k-points, bands at 7 k-points): 48 s on 32 vCPUs (AMD EPYC).", "r²SCAN+SOC single point with band energies (36 atoms, 12 k-points, with a search for the band edges over many further k-points): 52 s on 16 vCPUs (AMD EPYC).", "Together these used 39 vCPU-minutes.", "Of these, the runs added for a study of the band edges with spin–orbit coupling (methods run: r²SCAN+SOC) used 14 vCPU-minutes.", "A calculation may also rest on runs that weren't added for it."]}}